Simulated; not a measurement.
{"material": "Pnma MoO₃(100) on I4₁/amd TiO₂(112)", "family": "junctions of semiconductors and insulators", "design": {"substrate": "TiO2 I4_1/amd", "film": "MoO3", "fit": 1}, "method": "One abrupt interface between two stoichiometric slabs in vacuum, at 0 K, with the film strained to the substrate. Indices are on the axes of each space group's standard setting. Each crystal was relaxed beforehand in r²SCAN+rVV10 in VASP. The learned potential PET-MAD ranked its faces and endings, and with D3 chose the arrangement, and but for magnetic metals and some other magnets set the film's thinning and inner displacements and each slab's far face, which DFT holds as they are. r²SCAN+rVV10 in our DFT code (PAW, 480 eV, dipole correction) relaxed up to 6 Å on each side of the interface, and the same atoms of each slab alone, for up to three pairs of endings. The values are those of the pair with the highest work of separation less the cost of its two cuts, which is the potential's less what the bare slabs gain in DFT. Band edges are those of the unstrained bulk crystals in HSE06, plus any spin–orbit shift from r²SCAN in VASP, lined up by the atoms' potentials in each slab's middle, and followed to the interface along any field there.", "check_against_measurements": {"summary": "The valence offsets were compared with published measurements on 103 pairs, whatever face was measured, and the conduction offsets on 40, many of them derived from measured gaps. They were 0.91 and 0.93 eV off (root mean square). Half of the valence offsets were within 0.38 eV, but 19 missed by over 1 eV, and the worst by 3.9 eV. Sorted afterwards, those with a face that is said to be made neutral by a partly filled plane, or with a warning of a field, did no better than predicting no change, and those with a gap of over 6 eV were about 1.2 eV off. The work and the dipole are unchecked. About a fifth of the library was added after this comparison: most of its magnets, ordered alloys and semimetals, every crystal of over 24 atoms, and those with Pr, Nd or a noble gas.", "properties": {"valence offset": {"bar": "missed, with a mean error in a change of 0.92 eV, against a bar of 0.35 and 1.76 for predicting no change", "least_change_taken_as_resolved": "0.95 eV"}, "conduction offset": {"bar": "missed, with a mean error in a change of 0.70 eV, against a bar of 0.35 and 1.42 for predicting no change", "least_change_taken_as_resolved": "0.95 eV"}}}, "known_limit": "Our DFT code often warns that a k-mesh, which is shifted off Γ, lacks the crystal's symmetry. For 107 bulk crystals with that warning, the HSE06 gaps were within 0.1 eV of VASP's. Its effect on the slabs is untested.", "warnings": ["Nothing tests how far the two crystals would react in time, or whether this interface could be grown. Other faces, endings or oxygen contents can give very different values."], "substrate": {"formula": "TiO2", "space_group": "I4_1/amd", "lattice_lengths_A": [3.785, 3.785, 9.516], "face": "(112)", "cells_in_the_ending": 1, "outer_planes_before_relaxing": "O₂, Ti₂ at 1.0 Å, O₂ at 1.9 Å, O₂ at 2.3 Å", "on_the_relaxed_bare_face": "each element's outermost atom lies at a depth of 0.0 Å for O and 1.0 Å for Ti", "hse06_gap_eV": 3.59, "r2scan_rvv10_gap_without_spin_orbit_coupling_eV": 2.48, "spin_orbit_coupling_included": false, "bare_ionisation_energy_eV": 8.77, "bare_electron_affinity_eV": 5.17}, "film": {"formula": "MoO3", "space_group": "Pnma", "lattice_lengths_A": [13.616, 3.687, 3.901], "face": "(100)", "cells_in_the_ending": 1, "outer_planes_before_relaxing": "O, MoO at 1.8 Å, O at 2.2 Å", "on_the_relaxed_bare_face": "each element's outermost atom lies at a depth of 0.0 Å for O and 1.7 Å for Mo", "note": "The lattice lengths are the unstrained crystal's, and the bare levels the strained film's.", "hse06_gap_eV": 3.2, "r2scan_rvv10_gap_without_spin_orbit_coupling_eV": 2.25, "spin_orbit_coupling_included": true, "bare_ionisation_energy_eV": 9.47, "bare_electron_affinity_eV": 6.27}, "fit": "2 cells of MoO₃(100) on 1 of TiO₂(112), with [01-1] along [1-10], in 29.2 Å² and 96 atoms; the film is strained by +3.9% and −2.2% in the plane and −1.4% along its normal", "values": {"valence_offset_eV": -1.78, "conduction_offset_eV": -2.17, "work_of_separation_J_per_m2": 0.52, "shortest_distance_across_A": 2.35, "interface_dipole_eV": -1.07, "alignment": "staggered (type II), with the lower conduction edge in MoO₃ and the higher valence edge in TiO₂"}, "standard_errors": {}, "definitions": {"valence_offset_eV": "The film's valence edge less the substrate's.", "conduction_offset_eV": "The film's conduction edge less the substrate's.", "work_of_separation_J_per_m2": "The energy to part the interface into two relaxed slabs, with the film still strained.", "shortest_distance_across_A": "The shortest distance between an atom of the substrate and one of the film.", "interface_dipole_eV": "How far joining raises the film's levels against the substrate's, from where a common vacuum level puts them."}, "search": ["the learned potential PET-MAD, with D3's dispersion, relaxed 32 placings, and has a work of separation of 0.62 J/m² for this one", "TiO₂ ends, before relaxing and in one cell of its face, in O₂, Ti₂ at 1.0 Å, O₂ at 1.9 Å, O₂ at 2.3 Å", "MoO₃ ends, before relaxing and in one cell of its face, in O, MoO at 1.8 Å, O at 2.2 Å"], "other_endings": [], "bonding": "shortest distance across 2.35 Å (O–Ti, the film's atom first); contacts within 1.17 times their covalent radii and 0.7 Å of both atoms' shortest: O–Ti 6.8 per nm² at 2.35–2.36 Å", "structure": {"cell_A": [[5.353, 0.0, 0.0], [0.0, 5.459, 0.0], [0.0, 0.0, 51.84]], "symbols": "O O Ti Ti O O O O Ti Ti O O O O Ti Ti O O O O Ti Ti O O O O Ti Ti O O O O Ti Ti O O O O Ti Ti O O O O Ti Ti O O O Mo O O O O Mo O O Mo O O O O Mo O O Mo O O O O Mo O O Mo O O O O Mo O O Mo O O O O Mo O O Mo O O O O Mo O", "substrate_atoms": 48, "positions_from_the_learned_potential_A": [[4.09, 4.95, 6.65], [5.28, 2.22, 6.65], [4.23, 1.0, 7.64], [5.14, 3.73, 7.64], [0.07, 0.15, 8.63], [3.95, 2.88, 8.63], [1.33, 3.52, 8.9], [2.68, 0.79, 8.89], [1.42, 5.18, 9.92], [2.59, 2.45, 9.92], [2.69, 4.19, 10.89], [1.33, 1.46, 10.89], [3.99, 2.12, 11.27], [0.02, 4.85, 11.27], [4.01, 3.83, 12.23], [5.35, 1.1, 12.23], [5.35, 2.83, 13.21], [4.01, 0.1, 13.21], [1.34, 0.79, 13.59], [2.68, 3.52, 13.59], [1.34, 2.52, 14.57], [2.68, 5.25, 14.57], [2.68, 1.52, 15.54], [1.34, 4.25, 15.54], [4.01, 4.94, 15.93], [5.35, 2.21, 15.93], [4.01, 1.21, 16.9], [5.35, 3.94, 16.9], [5.35, 0.21, 17.87], [4.01, 2.94, 17.87], [1.34, 3.62, 18.26], [2.68, 0.9, 18.26], [1.34, 5.35, 19.23], [2.68, 2.62, 19.23], [2.7, 4.35, 20.16], [1.31, 1.62, 20.15], [4.01, 2.28, 20.56], [0.0, 5.01, 20.56], [4.06, 4.0, 21.57], [5.3, 1.27, 21.56], [5.3, 2.96, 22.58], [4.07, 0.24, 22.58], [1.36, 0.96, 22.76], [2.66, 3.68, 22.78], [1.47, 2.82, 23.84], [2.53, 0.09, 23.84], [2.69, 1.66, 24.72], [1.3, 4.4, 24.7], [4.81, 3.37, 45.19], [4.9, 3.47, 43.53], [0.79, 4.7, 43.28], [3.42, 4.67, 43.05], [2.08, 0.57, 41.17], [4.73, 0.54, 40.96], [0.57, 1.8, 40.71], [0.67, 1.88, 39.04], [0.67, 4.61, 38.47], [0.59, 4.52, 36.8], [2.01, 0.59, 36.55], [4.73, 0.6, 36.33], [0.75, 4.71, 34.47], [3.48, 4.71, 34.24], [4.88, 0.81, 33.99], [4.8, 0.71, 32.33], [4.8, 3.44, 31.76], [4.88, 3.53, 30.09], [0.7, 4.82, 29.83], [3.33, 4.74, 29.57], [1.98, 0.63, 27.54], [4.62, 0.66, 27.64], [0.55, 1.78, 27.25], [0.3, 1.98, 25.58], [2.13, 0.64, 45.19], [2.22, 0.74, 43.53], [3.46, 1.97, 43.28], [0.75, 1.94, 43.05], [4.75, 3.29, 41.17], [2.05, 3.27, 40.96], [3.25, 4.53, 40.71], [3.35, 4.61, 39.04], [3.35, 1.88, 38.47], [3.26, 1.79, 36.8], [4.68, 3.32, 36.55], [2.06, 3.33, 36.33], [3.43, 1.98, 34.47], [0.81, 1.98, 34.24], [2.2, 3.54, 33.99], [2.12, 3.44, 32.33], [2.13, 0.71, 31.76], [2.21, 0.79, 30.11], [3.43, 2.04, 29.83], [0.75, 2.06, 29.57], [4.73, 3.4, 27.79], [2.02, 3.34, 27.33], [3.32, 4.52, 27.25], [3.68, 4.69, 25.6]], "relaxed_positions_A": [[4.09, 4.95, 6.65], [5.28, 2.22, 6.65], [4.23, 1.0, 7.64], [5.14, 3.73, 7.64], [0.07, 0.15, 8.63], [3.95, 2.88, 8.63], [1.33, 3.52, 8.9], [2.68, 0.79, 8.89], [1.42, 5.18, 9.92], [2.59, 2.45, 9.92], [2.69, 4.19, 10.89], [1.33, 1.46, 10.89], [3.99, 2.12, 11.27], [0.02, 4.85, 11.27], [4.01, 3.83, 12.23], [5.35, 1.1, 12.23], [5.35, 2.83, 13.21], [4.01, 0.1, 13.21], [1.34, 0.79, 13.59], [2.68, 3.52, 13.59], [1.34, 2.52, 14.57], [2.68, 5.25, 14.57], [2.68, 1.52, 15.54], [1.34, 4.25, 15.54], [4.01, 4.94, 15.93], [5.35, 2.21, 15.93], [4.01, 1.21, 16.9], [5.35, 3.94, 16.9], [5.35, 0.21, 17.87], [4.01, 2.94, 17.87], [1.34, 3.62, 18.26], [2.68, 0.9, 18.26], [1.34, 5.35, 19.23], [2.68, 2.62, 19.23], [2.7, 4.35, 20.19], [1.31, 1.62, 20.19], [4.0, 2.28, 20.59], [0.01, 5.01, 20.59], [4.06, 4.04, 21.56], [5.3, 1.3, 21.55], [5.31, 2.97, 22.59], [4.05, 0.24, 22.6], [1.34, 0.94, 22.81], [2.68, 3.66, 22.83], [1.48, 2.81, 23.84], [2.51, 0.08, 23.84], [2.67, 1.63, 24.78], [1.3, 4.37, 24.76], [4.84, 3.31, 45.21], [4.93, 3.41, 43.55], [0.82, 4.64, 43.3], [3.46, 4.61, 43.07], [2.11, 0.5, 41.19], [4.76, 0.48, 40.98], [0.61, 1.74, 40.73], [0.71, 1.82, 39.06], [0.71, 4.55, 38.49], [0.62, 4.46, 36.82], [2.04, 0.53, 36.57], [4.77, 0.54, 36.35], [0.79, 4.65, 34.49], [3.52, 4.65, 34.26], [4.92, 0.75, 34.02], [4.84, 0.65, 32.35], [4.84, 3.38, 31.78], [4.94, 3.48, 30.11], [0.79, 4.74, 29.88], [3.41, 4.64, 29.63], [2.1, 0.55, 27.72], [4.77, 0.52, 27.73], [0.52, 1.81, 27.31], [0.29, 1.9, 25.65], [2.17, 0.58, 45.21], [2.26, 0.68, 43.55], [3.5, 1.91, 43.3], [0.78, 1.88, 43.07], [4.79, 3.23, 41.19], [2.08, 3.21, 40.98], [3.28, 4.47, 40.73], [3.38, 4.55, 39.06], [3.38, 1.82, 38.49], [3.3, 1.73, 36.82], [4.72, 3.26, 36.57], [2.09, 3.27, 36.35], [3.46, 1.92, 34.49], [0.84, 1.92, 34.26], [2.24, 3.48, 34.02], [2.16, 3.38, 32.35], [2.16, 0.65, 31.78], [2.26, 0.75, 30.12], [3.53, 1.94, 29.88], [0.82, 1.98, 29.65], [4.77, 3.29, 27.87], [2.07, 3.24, 27.39], [3.26, 4.53, 27.33], [3.67, 4.67, 25.71]], "largest_force_eV_per_A": 0.071}, "run_times": ["structure search with the learned potential PET-MAD and D3 (96 atoms): 176 s on 16 vCPUs (AMD EPYC).", "r²SCAN+rVV10 potentials and edges of a bulk crystal in our DFT code, 2 runs (6 to 16 atoms): 6 to 7 s each on 16 vCPUs (AMD EPYC, Intel Xeon).", "HSE06 band edges of a bulk crystal in our DFT code, 2 runs (6 to 16 atoms): 8 to 13 s each on 16 vCPUs (AMD EPYC, Intel Xeon).", "r²SCAN+rVV10 relaxation of a slab in our DFT code, 3 runs (48 to 96 atoms): 50 to 1,060 s each on 16 vCPUs (AMD EPYC, Intel Xeon).", "r²SCAN+rVV10 single point of a slab in our DFT code, 3 runs (48 to 96 atoms): 15 to 77 s each on 16 vCPUs (AMD EPYC)."]}